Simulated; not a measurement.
{"material": "Fm-3m LaMg₃(111) on P6₃/mmc MoSe₂(0001)", "family": "metals on semiconductors and insulators", "design": {"substrate": "MoSe2", "film": "LaMg3", "fit": 1}, "method": "One abrupt interface between two stoichiometric slabs in vacuum, at 0 K, with the film strained to the substrate. Each crystal was relaxed beforehand in r²SCAN+rVV10 in VASP. The learned potential PET-MAD ranked its faces and endings, and with D3 chose the arrangement, and but for a ferromagnet set the film's thinning and inner displacements and each slab's far face, which DFT holds as they are. r²SCAN+rVV10 in our DFT code (PAW, 480 eV, dipole correction) relaxed up to 6 Å on each side of the interface, and the same atoms of each slab alone, for up to three pairs of endings. The values are those of the pair with the highest work of separation less what its two cuts cost in the potential. Band edges are those of the unstrained bulk crystals in HSE06, plus any spin–orbit shift from r²SCAN in VASP, lined up by the atoms' potentials in each slab's middle, and followed to the interface along any field there.", "check_against_measurements": {"summary": "The barriers were compared with published measurements on 249 pairs, whatever face was measured and with a pair's two barriers related by its measured gap, and were 0.45 eV off for electrons and 0.53 for holes (root mean square), with the largest misses on wide gaps. Their differences between two substrates under one metal beat predicting none, though for electrons only narrowly without the gaps of over 5 eV, but those between two metals on one substrate didn't: they were 0.44 eV off against 0.38, though 70% of those measured at 0.2 eV or more had the right sign. The works were compared with those of 62 pairs, mostly from liquid drops on ceramics or glass and then raised by 28% (the median by which the solid metals' calculated surface energies exceed their liquids' measured surface tensions), and were 0.76 J/m² too high on average, most of all on nitrides, SiC and diamond, and their differences were worse than predicting none (1.04 against 0.54 J/m²). The dipole is unchecked. Where two metals' barriers were calculated to differ by 0.65 eV or more, the measured difference was typically a third of that, so a ranking of metals is the calculation's, and may not hold in real contacts. The 25 electron barriers that were calculated at 0.6 eV or less, with 1.5 eV or more for holes, were 0.5 eV too low on average. About a fifth of the library was added after this comparison: most of its magnets, ordered alloys and semimetals, every crystal of over 24 atoms, and those with Pr, Nd or a noble gas. Eleven electron barriers with those metals, seven of them Cr's, were then 0.77 eV off, or 0.43 without Cr on BN, which was 2.2 eV too low. Three more were stopped unfinished.", "properties": {"electron barrier": {"bar": "missed, with an error in a change of substrate of 0.63 eV, against a bar of 0.40 and 1.31 for predicting no change", "least_change_taken_as_resolved": "0.65 eV"}, "hole barrier": {"bar": "missed, with an error in a change of substrate of 0.80 eV, against a bar of 0.40 and 1.71 for predicting no change", "least_change_taken_as_resolved": "0.8 eV"}}, "failed": {"a barrier's change between two metals on one substrate": "an error of 0.44 eV, against a bar of 0.40 and 0.38 for predicting no change", "work of separation": "an error in a change of 1.04 J/m², against a bar of 0.45 and 0.54 for predicting no change"}}, "known_limit": "Against measurements of liquid metals on crystals with a gap, this method's works of separation did worse than predicting no change. They are those of ideal, clean faces, and can be many times the measured ones, above all on diamond, SiC and nitrides. Where a line on other endings gives only their values, their warnings weren't printed. Such an ending may have a field, charge in its bands, next to no gap or rearranged atoms, as about half of those in a test of junctions did.", "warnings": ["Nothing tests whether the two crystals would react, or whether this interface could be grown. Other faces, endings or oxygen contents can give very different values."], "substrate": {"formula": "MoSe2", "space_group": "P6_3/mmc", "lattice_lengths_A": [3.31, 3.31, 13.126], "face": "(0001)", "cells_in_the_ending": 1, "outer_planes_before_relaxing": "Se, Mo at 1.7 Å", "hse06_gap_eV": 1.4, "spin_orbit_coupling_included": true, "bare_ionisation_energy_eV": 5.4, "bare_electron_affinity_eV": 4.0}, "film": {"formula": "LaMg3", "space_group": "Fm-3m", "lattice_lengths_A": [7.47, 7.47, 7.47], "face": "(111)", "cells_in_the_ending": 1, "outer_planes_before_relaxing": "La, Mg at 1.1 Å, Mg at 2.2 Å", "bare_work_function_eV": 2.33}, "fit": "3 cells of LaMg₃(111) on 7 of MoSe₂(0001), with [11-2] along [5-4-10], in 66.4 Å² and 120 atoms; the film is strained by −4.3% and −4.3% in the plane and +3.5% along its normal", "values": {"electron_barrier_eV": 0.4, "hole_barrier_eV": 1.0, "work_of_separation_J_per_m2": 1.11, "shortest_distance_across_A": 2.94, "interface_dipole_eV": -2.06}, "standard_errors": {}, "definitions": {"electron_barrier_eV": "The substrate's conduction edge less the Fermi level.", "hole_barrier_eV": "The Fermi level less the substrate's valence edge.", "work_of_separation_J_per_m2": "The energy to part the interface into two relaxed slabs, with the film still strained.", "shortest_distance_across_A": "The shortest distance between an atom of the substrate and one of the film.", "interface_dipole_eV": "How far joining raises the film's levels against the substrate's, from where a common vacuum level puts them."}, "search": ["the learned potential PET-MAD, with D3's dispersion, relaxed 48 placings of 3 pairs of endings, and has a work of separation of 1.28 J/m² for this one", "MoSe₂ ends, before relaxing and in one cell of its face, in Se, Mo at 1.7 Å", "LaMg₃ ends, before relaxing and in one cell of its face, in La, Mg at 1.1 Å, Mg at 2.2 Å"], "other_endings": ["in the same DFT with LaMg₃ ending in Mg, La at 1.1 Å, Mg at 2.2 Å, which ranks 0.23 J/m² behind: electron barrier 0.43 eV, hole barrier 0.97 eV, dipole −0.96 eV and work of separation 0.89 J/m²", "in the same DFT with LaMg₃ ending in Mg, Mg at 1.1 Å, Mg at 2.2 Å, which ranks 0.34 J/m² behind: electron barrier 0.38 eV, hole barrier 1.02 eV, dipole −1.40 eV and work of separation 0.78 J/m²"], "bonding": "shortest distance across 2.94 Å (La–Se, the film's atom first); contacts within 1.17 times their covalent radii and 0.7 Å of both atoms' shortest: La–Se 13.6 per nm² at 2.94–3.32 Å", "structure": {"cell_A": [[-1.655, 8.6, 0.0], [-6.62, -5.733, 0.0], [0.0, 0.0, 51.2]], "symbols": "Se Mo Se Se Mo Se Se Mo Se Se Mo Se Se Mo Se Se Mo Se Se Mo Se Se Mo Se Se Mo Se Se Mo Se Se Mo Se Se Mo Se Se Mo Se Se Mo Se Se Mo Se Se Mo Se Se Mo Se Se Mo Se Se Mo Se Se Mo Se Se Mo Se Se Mo Se Se Mo Se Se Mo Se Se Mo Se Se Mo Se Se Mo Se Se Mo Se Mg Mg Mg La Mg Mg Mg La Mg Mg Mg La Mg Mg Mg La Mg Mg Mg La Mg Mg Mg La Mg Mg Mg La Mg Mg Mg La Mg Mg Mg La", "substrate_atoms": 84, "positions_from_the_learned_potential_A": [[-3.31, -1.91, 6.72], [-4.96, -0.96, 8.38], [-3.31, -1.91, 10.03], [-4.96, -0.96, 13.31], [-3.31, -1.91, 14.97], [-4.96, -0.96, 16.63], [-3.31, -1.91, 19.88], [-4.96, -0.96, 21.53], [-3.31, -1.91, 23.19], [-5.0, -0.98, 26.4], [-3.31, -1.93, 28.02], [-4.91, -0.92, 29.66], [-4.96, 0.96, 6.72], [-6.62, 1.91, 8.38], [-4.96, 0.95, 10.03], [-6.62, 1.91, 13.31], [-4.96, 0.96, 14.97], [-6.62, 1.91, 16.63], [-4.96, 0.96, 19.88], [-6.62, 1.91, 21.53], [-4.96, 0.96, 23.19], [-6.66, 1.9, 26.4], [-4.99, 0.96, 28.02], [-6.55, 1.95, 29.72], [-1.65, 0.96, 6.72], [-3.31, 1.91, 8.38], [-1.65, 0.95, 10.03], [-3.31, 1.91, 13.31], [-1.66, 0.96, 14.97], [-3.31, 1.91, 16.63], [-1.66, 0.96, 19.88], [-3.31, 1.91, 21.53], [-1.66, 0.96, 23.19], [-3.32, 1.95, 26.4], [-1.64, 0.97, 28.02], [-3.31, 1.84, 29.66], [-3.31, 3.82, 6.72], [-4.96, 4.78, 8.38], [-3.31, 3.82, 10.03], [-4.96, 4.78, 13.31], [-3.31, 3.82, 14.97], [-4.96, 4.78, 16.63], [-3.31, 3.82, 19.88], [-4.96, 4.78, 21.53], [-3.31, 3.82, 23.19], [-4.94, 4.75, 26.4], [-3.3, 3.84, 28.13], [-5.04, 4.82, 29.72], [-6.62, 3.82, 6.72], [-6.62, -3.82, 8.38], [-6.62, 3.82, 10.03], [-6.62, -3.82, 13.31], [-6.62, 3.82, 14.97], [-6.62, -3.82, 16.63], [-6.62, 3.82, 19.88], [-6.62, -3.82, 21.53], [-6.62, 3.82, 23.19], [-6.61, -3.78, 26.4], [-6.62, 3.82, 28.03], [-6.62, -3.9, 29.72], [-6.62, -1.91, 6.72], [-1.65, 4.78, 8.38], [-6.62, -1.91, 10.03], [-1.66, 4.78, 13.31], [-6.62, -1.91, 14.97], [-1.66, 4.78, 16.63], [-6.62, -1.91, 19.88], [-1.66, 4.78, 21.53], [-6.62, -1.91, 23.19], [-1.66, 4.78, 26.48], [-6.64, -1.91, 28.13], [-1.66, 4.78, 30.02], [-1.65, 6.69, 6.72], [-1.65, -0.96, 8.38], [-1.65, 6.69, 10.03], [-1.66, -0.96, 13.31], [-1.66, 6.69, 14.97], [-1.66, -0.96, 16.63], [-1.66, 6.69, 19.88], [-1.66, -0.96, 21.53], [-1.66, 6.69, 23.19], [-1.62, -0.97, 26.4], [-1.65, 6.67, 28.13], [-1.72, -0.93, 29.66], [-3.3, -0.0, 44.48], [-1.09, 1.91, 43.19], [-3.85, 2.86, 43.01], [-3.3, 0.0, 41.38], [-1.09, 1.91, 40.03], [-3.85, 2.86, 39.11], [-3.3, -0.01, 38.1], [-1.08, 1.93, 36.86], [-3.86, 2.87, 35.47], [-3.31, -0.0, 35.03], [-1.34, 1.64, 33.68], [-3.79, 3.43, 32.04], [-6.61, 3.82, 44.48], [-4.4, 5.73, 43.19], [-5.51, -1.92, 43.01], [-6.61, 3.82, 41.38], [-4.4, 5.73, 40.03], [-5.51, -1.92, 39.11], [-6.61, 3.82, 38.1], [-4.4, 5.7, 36.86], [-5.51, -1.93, 35.48], [-6.62, 3.82, 34.52], [-4.52, 6.08, 33.68], [-6.04, -2.13, 32.04], [-1.65, 4.78, 44.48], [-6.06, 0.95, 43.19], [-2.2, 7.64, 43.01], [-1.65, 4.78, 41.38], [-6.06, 0.95, 40.03], [-2.2, 7.64, 39.11], [-1.65, 4.77, 38.1], [-6.09, 0.96, 36.86], [-2.19, 7.64, 35.47], [-1.65, 4.77, 34.62], [-5.71, 0.88, 33.67], [-1.76, 7.3, 32.04]], "relaxed_positions_A": [[-3.31, -1.91, 6.72], [-4.96, -0.96, 8.38], [-3.31, -1.91, 10.03], [-4.96, -0.96, 13.31], [-3.31, -1.91, 14.97], [-4.96, -0.96, 16.63], [-3.31, -1.91, 19.88], [-4.96, -0.96, 21.53], [-3.31, -1.91, 23.19], [-4.99, -0.97, 26.4], [-3.3, -1.97, 28.02], [-4.91, -0.91, 29.66], [-4.96, 0.96, 6.72], [-6.62, 1.91, 8.38], [-4.96, 0.95, 10.03], [-6.62, 1.91, 13.31], [-4.96, 0.96, 14.97], [-6.62, 1.91, 16.63], [-4.96, 0.96, 19.88], [-6.62, 1.91, 21.53], [-4.96, 0.96, 23.19], [-6.66, 1.91, 26.38], [-5.0, 0.99, 28.01], [-6.56, 1.93, 29.75], [-1.65, 0.96, 6.72], [-3.31, 1.91, 8.38], [-1.65, 0.95, 10.03], [-3.31, 1.91, 13.31], [-1.66, 0.96, 14.97], [-3.31, 1.91, 16.63], [-1.66, 0.96, 19.88], [-3.31, 1.91, 21.53], [-1.66, 0.96, 23.19], [-3.3, 1.94, 26.39], [-1.61, 0.97, 28.01], [-3.29, 1.84, 29.67], [-3.31, 3.82, 6.72], [-4.96, 4.78, 8.38], [-3.31, 3.82, 10.03], [-4.96, 4.78, 13.31], [-3.31, 3.82, 14.97], [-4.96, 4.78, 16.63], [-3.31, 3.82, 19.88], [-4.96, 4.78, 21.53], [-3.31, 3.82, 23.19], [-4.94, 4.74, 26.38], [-3.31, 3.84, 28.1], [-5.02, 4.82, 29.76], [-6.62, 3.82, 6.72], [-6.62, -3.82, 8.38], [-6.62, 3.82, 10.03], [-6.62, -3.82, 13.31], [-6.62, 3.82, 14.97], [-6.62, -3.82, 16.63], [-6.62, 3.82, 19.88], [-6.62, -3.82, 21.53], [-6.62, 3.82, 23.19], [-6.59, -3.79, 26.38], [-6.61, 3.82, 28.04], [-6.63, -3.9, 29.76], [-6.62, -1.91, 6.72], [-1.65, 4.78, 8.38], [-6.62, -1.91, 10.03], [-1.66, 4.78, 13.31], [-6.62, -1.91, 14.97], [-1.66, 4.78, 16.63], [-6.62, -1.91, 19.88], [-1.66, 4.78, 21.53], [-6.62, -1.91, 23.19], [-1.65, 4.77, 26.47], [-6.64, -1.94, 28.1], [-1.65, 4.78, 29.99], [-1.65, 6.69, 6.72], [-1.65, -0.96, 8.38], [-1.65, 6.69, 10.03], [-1.66, -0.96, 13.31], [-1.66, 6.69, 14.97], [-1.66, -0.96, 16.63], [-1.66, 6.69, 19.88], [-1.66, -0.96, 21.53], [-1.66, 6.69, 23.19], [-1.63, -0.98, 26.39], [-1.63, 6.68, 28.1], [-1.71, -0.94, 29.67], [-3.31, 0.01, 44.51], [-1.1, 1.91, 43.23], [-3.86, 2.87, 43.05], [-3.31, 0.01, 41.41], [-1.1, 1.92, 40.07], [-3.86, 2.87, 39.15], [-3.31, 0.0, 38.14], [-1.11, 1.92, 36.9], [-3.87, 2.9, 35.53], [-3.31, 0.0, 35.06], [-1.33, 1.62, 33.67], [-3.73, 3.43, 32.12], [-6.62, 3.83, 44.51], [-4.41, 5.74, 43.23], [-5.51, -1.91, 43.05], [-6.62, 3.83, 41.41], [-4.41, 5.74, 40.07], [-5.51, -1.91, 39.15], [-6.62, 3.82, 38.14], [-4.42, 5.73, 36.9], [-5.54, -1.93, 35.54], [-6.62, 3.82, 34.57], [-4.55, 6.09, 33.66], [-6.05, -2.08, 32.11], [-1.65, 4.78, 44.51], [-6.06, 0.96, 43.23], [-2.2, 7.65, 43.05], [-1.65, 4.79, 41.41], [-6.06, 0.96, 40.07], [-2.2, 7.65, 39.15], [-1.65, 4.78, 38.14], [-6.08, 0.96, 36.9], [-2.18, 7.64, 35.54], [-1.65, 4.79, 34.66], [-5.69, 0.91, 33.65], [-1.79, 7.29, 32.14]], "largest_force_eV_per_A": 0.055}, "run_times": ["structure search with the learned potential PET-MAD and D3 (120 atoms): 199 s on 16 vCPUs (AMD EPYC).", "r²SCAN+rVV10 potentials and edges of a bulk crystal in our DFT code (6 atoms): 5 s on 16 vCPUs (AMD EPYC).", "HSE06 band edges of a bulk crystal in our DFT code (6 atoms): 9 s on 16 vCPUs (AMD EPYC).", "r²SCAN+rVV10 relaxation of a slab in our DFT code, 5 runs (36 to 120 atoms): 55 to 256 s each on 16 vCPUs (AMD EPYC, Intel Xeon).", "r²SCAN+rVV10 single point of a slab in our DFT code, 5 runs (36 to 120 atoms): 52 to 329 s each on 16 vCPUs (AMD EPYC, Intel Xeon).", "r²SCAN+rVV10 relaxation of a slab in our DFT code, 2 runs (36 atoms): 62 to 64 s each on 16 vCPUs (AMD EPYC).", "r²SCAN+rVV10 single point of a slab in our DFT code, 2 runs (36 atoms): 82 to 96 s each on 16 vCPUs (AMD EPYC)."]}